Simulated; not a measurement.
{"series": "Adsorption of compounds of S on Si(111), with one H on each top Si atom", "what_changes": "the ligands", "about": "These values are gathered from the members' own records, and the series may have further members that aren't given here. A pair of members is compared in the methods that have both. The methods disagree on it if two put it in opposite orders, each by more than any stated margin, and it's otherwise too close to tell if one is within that margin. Signs are counted likewise. A percentage is null where the mean size is within the margin. Agreement between methods doesn't show that they're right.", "quantities": [{"quantity": "adsorption energy, in eV", "methods_and_checks": ["Plane-wave PAW DFT, with one adsorbate in a periodic slab's cell. A learned potential proposed the poses, r²SCAN+rVV10 relaxed the best, and the other functionals took its lowest structure, which they relaxed again on metals and left as it was elsewhere, so another form may be lower in them. Each value is for the lowest structure found in which the adsorbate stays whole, counted from the clean slab and the free adsorbate, and is negative for binding. A member that reacted in every start, or in effect in its lowest structure, is missing. Reactions weren't searched for and no barrier was calculated, so a member with no remark on a lower product may be only metastable too. Members can also differ in their cell, as each one's coverage shows, and unlike surfaces in their slab's thickness and in how fully they're ended."], "members": [{"member": "SOCl2", "note": "0.9 per nm²; no bond to the surface; the search also met a lower product of a reaction, at -0.85 eV in r²SCAN+rVV10; its class is unchecked against measurements", "r²SCAN+rVV10": -0.3, "rev-vdW-DF2": -0.29, "RPBE-D3": -0.3, "HSE06-D3": -0.41, "ωB97M-V": -0.35}, {"member": "SF4", "note": "0.9 per nm²; no bond to the surface; its class is unchecked against measurements", "r²SCAN+rVV10": -0.2, "rev-vdW-DF2": -0.18, "RPBE-D3": -0.17, "HSE06-D3": -0.22, "ωB97M-V": -0.21}, {"member": "SF6", "note": "0.9 per nm²; no bond to the surface; its class is unchecked against measurements", "r²SCAN+rVV10": -0.17, "rev-vdW-DF2": -0.15, "RPBE-D3": -0.15, "HSE06-D3": -0.18, "ωB97M-V": -0.18}], "agreement": {"margin": 0.05, "all methods": {"on_each_member's_sign": {"agree": 3, "disagree": 0}, "on_each_pair's_order": {"agree": 2, "disagree": 0, "too_close_to_tell": 1}}, "rev-vdW-DF2 against r²SCAN+rVV10": {"on_each_member's_sign": {"agree": 3, "disagree": 0}, "on_each_pair's_order": {"agree": 2, "disagree": 0, "too_close_to_tell": 1}, "mean_difference": 0.0167, "mean_absolute_difference_as_percent_of_the_mean_size": 7.5, "mean_absolute_difference_in_changes_between_members_as_percent_of_their_mean_size": 7.7}, "RPBE-D3 against r²SCAN+rVV10": {"on_each_member's_sign": {"agree": 3, "disagree": 0}, "on_each_pair's_order": {"agree": 2, "disagree": 0, "too_close_to_tell": 1}, "mean_difference": 0.0167, "mean_absolute_difference_as_percent_of_the_mean_size": 7.5, "mean_absolute_difference_in_changes_between_members_as_percent_of_their_mean_size": 23.1}, "HSE06-D3 against r²SCAN+rVV10": {"on_each_member's_sign": {"agree": 3, "disagree": 0}, "on_each_pair's_order": {"agree": 2, "disagree": 0, "too_close_to_tell": 1}, "mean_difference": -0.0467, "mean_absolute_difference_as_percent_of_the_mean_size": 20.9, "mean_absolute_difference_in_changes_between_members_as_percent_of_their_mean_size": 76.9}, "ωB97M-V against r²SCAN+rVV10": {"on_each_member's_sign": {"agree": 3, "disagree": 0}, "on_each_pair's_order": {"agree": 2, "disagree": 0, "too_close_to_tell": 1}, "mean_difference": -0.0233, "mean_absolute_difference_as_percent_of_the_mean_size": 10.4, "mean_absolute_difference_in_changes_between_members_as_percent_of_their_mean_size": 30.8}}}]}